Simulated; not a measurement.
{"property": "nucleation of a metal on a surface: a small cluster, flat against heaped", "metal": "Mn", "atoms": 5, "substrate": "bare wurtzite ZnO(10-10)", "series": ["Mn clusters on bare wurtzite ZnO(10-10), by the number of atoms", "Clusters of 5 atoms on bare wurtzite ZnO(10-10), by the metal", "Clusters of 5 Mn atoms, by the substrate"], "slab": "The slab was cut from the bulk crystal, with 4 bilayers, of which the lowest 2 are held. Its back is bare and relaxed. Its cell has 128 atoms.", "method": "Plane-wave PAW DFT, with a dipole correction, a 2×2 k-mesh shifted off Γ and 0.03 eV of Gaussian smearing, from which the energies are extrapolated to none. r²SCAN+rVV10 (cutoff 570 eV) chose the structures. PBEsol (510 eV) and rev-vdW-DF2 (510 eV) relaxed those again wherever they give a value, with no wider search. All are on r²SCAN+rVV10's lattice. In the DFT code each final energy had a search for lower electronic states with collinear spins, which doesn't try every magnetic order. There is no spin–orbit, zero-point or thermal term, and no vibrations were calculated. The free atom is in each method's lowest state, which needn't be the real atom's.", "search": "The learned potentials PET-MAD-S v1.6.0 and PET-OMat-S v1.0.0 (with D3) and a third one relaxed 490 random, grown and altered starts, and any that split or came within 4.3 Å of its periodic image was dropped. r²SCAN+rVV10 at 450 eV on a 1×1 k-mesh shifted off Γ began to relax 22 of their low structures, and went on with 8, of which 2 had the full settings. A potential also chose some of the relaxations' steps, but every structure here ends on DFT's own forces (at most 0.06 eV/Å, or 0.08 in the other relaxed methods).", "definitions": "A cluster is heaped if an atom sits on top of others, or stands over 1.2 Å above one and clearly further from the slab, so an upright one counts. Any other is called flat, and can be tilted, puckered or even three-dimensional. Either may be a saddle. One under which a bond of the slab has parted counts apart, as reacted. Reactions, alloying and defects weren't searched for. But for their difference, the energies are of the lower of flat and heaped, and a positive binding is a gain.", "known_errors": "This method missed our own marks against measurements. In r²SCAN+rVV10, dimers' binding on metals had a median error of 47% (0.09 eV; always guessing the measured median gives 34%), too strong in 6 of 14, with the right sign in 10 of 11 changes over 0.1 eV. Lone atoms' binding, nearly all on metals, had a median error of 26% (0.53 eV; always guessing the measured median gives 15%), too strong in 21 of 26, with the right sign in 48 of 62 changes over 0.1 eV. Whether the flat cluster of six is the lower gave the observed wetting in 50 of 59 pairs, and wrongly said 'wets' in 9 and 'does not wet' in 0, while guessing that metals alone are wetted gets 50. No nitride, silica or passivated face was among these. A search of twice the effort from another seed, on 25 random pairs of this sort, ended over 0.1 eV lower for 8 of 129 structures and as much higher for 1 (by at most 1.2 eV, or 11% of that one's binding against free atoms). It found 6 forms that the first hadn't, and missed 3. With a denser mesh (and a metal one layer thicker) or a wider sheet, the binding per atom of 12 clusters of four against free atoms moved by at most 0.09 eV (2%). Heaped less flat moved by at most 0.11 eV (10% of its mean size), but for one case whose new search missed the lowest heap, by 2.0 eV.", "doubts": ["Some of these results are doubtful; see the notes after them."], "note": "Its flat form's atoms differ in height by 0.9 Å, so that form isn't a level layer.", "energies_eV": {"heaped less flat, for the whole cluster (positive if flat is lower)": {"r²SCAN+rVV10": 0.74, "PBEsol": 0.12, "rev-vdW-DF2": 0.32}, "binding per atom, against lone adatoms": {"r²SCAN+rVV10": 0.23, "PBEsol": 0.3, "rev-vdW-DF2": 0.13}, "binding of the last atom, against a lone adatom": {"r²SCAN+rVV10": 0.39, "PBEsol": 0.53, "rev-vdW-DF2": 0.24}, "binding per atom, against free atoms": {"r²SCAN+rVV10": 2.62, "PBEsol": 2.88, "rev-vdW-DF2": 2.52}, "binding against two clusters, of 3 and 2 atoms": {"r²SCAN+rVV10": 0.21, "PBEsol": 0.61, "rev-vdW-DF2": 0.28}}, "agreement_on_the_sign": {"heaped less flat, for the whole cluster (positive if flat is lower)": "all 3 methods agree", "binding per atom, against lone adatoms": "all 3 methods agree"}, "structures_in_r²SCAN+rVV10": {"surface_cell_ang": [[12.9, 0.0], [0.0, 10.39]], "flat": {"shape": "three-dimensional", "raised_atoms": 0, "distances_between_neighbours_ang": [2.62, 2.63, 2.63, 2.66, 2.86], "each_atom's_nearest_in_the_slab_ang": ["O 1.95", "Zn 2.70, Zn 2.93", "O 1.96", "O 1.92", "O 1.98"], "heights_over_the_clean_slab's_highest_atom_but_H_ang": [1.65, 2.54, 1.72, 1.83, 1.73], "largest_move_of_a_slab_atom_but_H_ang": 0.73, "bader_charge_e": 2.22, "atoms'_Hirshfeld_moments_muB": [4.6, 4.6, -4.6, -4.5, -4.7], "moment_of_the_cell_muB": -5.0, "highest_filled_and_lowest_empty_level_on_the_mesh_from_the_vacuum_eV": [-4.24, -3.83], "binding_within_the_cluster_lifted_off_and_frozen_eV": 4.03, "binding_of_that_frozen_cluster_to_the_slab_eV": 9.06, "distance_to_its_periodic_image_ang": 5.3, "atoms_from_its_middle_ang": ["Mn -1.32 2.72 -0.25", "Mn -0.03 -0.20 0.65", "Mn -1.35 -2.35 -0.17", "Mn 1.20 2.00 -0.07", "Mn 1.50 -2.18 -0.17"], "nearest_slab_atoms_ang": ["O 1.74 2.04 -1.91", "O -1.50 1.91 -2.02", "O -1.48 -3.37 -1.84", "O 1.73 -3.22 -1.82", "Zn 1.64 -0.04 -1.75", "Zn -1.46 5.03 -1.61", "Zn -1.41 -0.07 -1.67", "Zn 0.06 -2.57 -2.82", "Zn 0.11 2.59 -2.90", "Zn -3.09 -2.62 -2.76", "Zn -3.15 2.61 -2.83", "Zn 3.37 -2.52 -2.77"]}, "heaped": {"shape": "three-dimensional", "raised_atoms": 1, "distances_between_neighbours_ang": [2.55, 2.56, 2.58, 2.59, 2.62, 2.89, 2.91], "each_atom's_nearest_in_the_slab_ang": ["O 2.06, O 2.06", "O 1.93", "O 1.93", "Zn 2.74, Zn 2.75", "O 4.10"], "heights_over_the_clean_slab's_highest_atom_but_H_ang": [1.51, 1.7, 1.7, 2.48, 3.73], "largest_move_of_a_slab_atom_but_H_ang": 0.65, "bader_charge_e": 1.75, "atoms'_Hirshfeld_moments_muB": [4.9, 4.3, 4.3, -4.3, -5.0], "moment_of_the_cell_muB": 5.0, "highest_filled_and_lowest_empty_level_on_the_mesh_from_the_vacuum_eV": [-3.84, -3.74], "binding_within_the_cluster_lifted_off_and_frozen_eV": 4.69, "binding_of_that_frozen_cluster_to_the_slab_eV": 7.66, "distance_to_its_periodic_image_ang": 5.8, "atoms_from_its_middle_ang": ["Mn 0.00 3.25 -0.71", "Mn -1.46 -1.13 -0.53", "Mn 1.46 -1.13 -0.52", "Mn 0.00 0.81 0.26", "Mn 0.00 -1.80 1.50"], "nearest_slab_atoms_ang": ["O 1.61 -1.95 -2.26", "O -1.62 -1.95 -2.27", "O 1.46 3.29 -2.16", "O -1.47 3.28 -2.16", "Zn -0.01 3.82 -3.35", "Zn 1.54 1.25 -1.96", "Zn -1.56 1.24 -1.97", "Zn -0.01 -1.17 -3.19", "Zn 3.28 -1.23 -3.12", "Zn -3.30 -1.23 -3.12", "Zn 1.59 -3.82 -2.52", "Zn -1.61 -3.82 -2.53"]}}, "lone_adatom": {"binding_against_the_free_atom_eV": {"r²SCAN+rVV10": 2.39, "PBEsol": 2.58, "rev-vdW-DF2": 2.4}, "in_r²SCAN+rVV10": {"each_atom's_nearest_in_the_slab_ang": ["O 2.03, O 2.04"], "heights_over_the_clean_slab's_highest_atom_but_H_ang": [1.45], "largest_move_of_a_slab_atom_but_H_ang": 0.35, "bader_charge_e": 0.74, "atoms'_Hirshfeld_moments_muB": [4.9], "moment_of_the_cell_muB": 5.0, "highest_filled_and_lowest_empty_level_on_the_mesh_from_the_vacuum_eV": [-4.61, -3.91]}}, "free_atom's_unpaired_electrons": {"r²SCAN+rVV10": 5.0, "PBEsol": 5.0, "rev-vdW-DF2": 5.0, "HSE06+D3(BJ)": 5.0}, "clean_slab_in_r²SCAN+rVV10": {"band_edges_from_the_vacuum_on_a_2x2_mesh_through_Gamma_eV": [-5.91, -4.65]}, "other_runs": "Those of the lone adatom, the clean slab and the other references are in this pair's record of two atoms, and each smaller cluster's in its own.", "notes_on_the_results": {"doubts": ["The lone adatom is only metastable. A separate search found one that stretches or opens a bond of the surface, and is more strongly bound by 0.84 eV in r²SCAN+rVV10 (26% of its binding).", "With 3 and 4 Mn a reacted structure lies lower in r²SCAN+rVV10, so the intact ones that the energies use are only metastable.", "The program questioned the state or energy of the flat cluster of 4 in HSE06+D3(BJ) (gap_may_close) and the heaped cluster of 4 in HSE06+D3(BJ) (gap_may_close)."]}, "run_times": ["relaxations with a learned potential, and not DFT, 5 runs (133 atoms): 1 to 26 s each on one shared H100.", "search for a cluster's structures on the learned potential PET-MAD-S v1.6.0 (133 atoms): 844 s on 8 vCPUs (AMD EPYC).", "search for a cluster's structures on the learned potential PET-OMat-S v1.0.0 (133 atoms): 801 s on 8 vCPUs (AMD EPYC).", "r²SCAN+rVV10 points of a first look at a cluster, in the DFT code, 10 runs (133 atoms): 224 to 1,088 s each on 8 vCPUs (AMD EPYC, Intel Xeon).", "r²SCAN+rVV10 points of a first look at a cluster (first steps chosen on PET-MAD-S v1.6.0, corrected to them), in the DFT code, 6 runs (133 atoms): 558 to 1,532 s each on 8 vCPUs (AMD EPYC, Intel Xeon).", "r²SCAN+rVV10 points of a first look at a cluster (first steps chosen on PET-OMat-S v1.0.0, corrected to them), in the DFT code, 6 runs (133 atoms): 196 to 516 s each on 8 vCPUs (AMD EPYC, Intel Xeon).", "r²SCAN+rVV10 points that relax a cluster (first steps chosen on PET-OMat-S v1.0.0, corrected to them), in the DFT code (133 atoms): 330 s on 8 vCPUs (AMD EPYC).", "r²SCAN+rVV10 points that relax a cluster, in the DFT code, 6 runs (133 atoms): 81 to 3,361 s each on 8 vCPUs (AMD EPYC, Intel Xeon).", "r²SCAN+rVV10 points that relax a cluster (first steps chosen on PET-MAD-S v1.6.0, corrected to them), in the DFT code (133 atoms): 992 s on 8 vCPUs (AMD EPYC).", "r²SCAN+rVV10 points that relax a cluster, with the search for lower states (first steps chosen on PET-OMat-S v1.0.0, corrected to them), in the DFT code (133 atoms): 1,860 s on 16 vCPUs (AMD EPYC).", "r²SCAN+rVV10 points that relax a cluster, with the search for lower states, in the DFT code (133 atoms): 2,080 s on 16 vCPUs (Intel Xeon).", "PBEsol points that relax a cluster, with the search for lower states (first steps chosen on PET-OMat-S v1.0.0, corrected to them), in the DFT code (133 atoms): 2,990 s on 16 vCPUs (Intel Xeon).", "rev-vdW-DF2 points that relax a cluster, with the search for lower states (first steps chosen on PET-OMat-S v1.0.0, corrected to them), in the DFT code (133 atoms): 2,530 s on 16 vCPUs (Intel Xeon).", "r²SCAN+rVV10 single points of a cluster lifted off its slab, with the search for lower states, in the DFT code, 2 runs (5 atoms): 586 to 676 s each on 8 vCPUs (AMD EPYC, Intel Xeon).", "PBEsol points that relax a cluster, with the search for lower states, in the DFT code (133 atoms): 746 s on 16 vCPUs (AMD EPYC).", "rev-vdW-DF2 points that relax a cluster, with the search for lower states, in the DFT code (133 atoms): 1,024 s on 16 vCPUs (Intel Xeon)."]}